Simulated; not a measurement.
{"material": "amorphous Ge₃₃Te₆₇", "family": "chalcogenide glasses", "design": {"Ge": 33, "As": 0, "Sb": 0, "Si": 0, "Ga": 0, "chalcogens": {"Te": 100}}, "nominal_atomic_percent": {"Ge": 33, "Te": 67.0}, "method": "One small cell of this glass, which a learned potential quenched from the melt. r²SCAN-D3 in the DFT code relaxed the atoms without spin, in a cell whose volume the potential had set, and HSE06 was run on the result. A gap lies between a cell's highest filled and lowest empty levels at Γ. The gap without tail states leaves about four orbitals per hundred atoms out of each band. The formation energy is from the elements' crystals, with no correction. The quench is many orders of magnitude faster than any real melt's, and the glass has no hydrogen or pores, so a deposited film may be denser or lighter. This composition may crystallise or unmix when it is really melted. In tests r²SCAN-D3 lowered the potential's resting cells by 20 to 75 meV/atom, so the potential's structures are approximate.", "check_against_measurements": "None of these values has been checked against measurements.", "atoms_in_the_cell": {"Ge": 26, "Te": 53}, "shows_crystalline_order": false, "formation_energy_ev_per_atom": 0.062, "r2scan_gap_ev": 0.583, "r2scan_gap_without_tail_states_ev": 0.935, "hse06_gap_ev": 0.847, "hse06_gap_without_tail_states_ev": 1.252, "relaxation": {"converged": true, "steps": 21, "energy_change_ev": -2.706, "largest_force_left_ev_per_angstrom": 0.065}, "structure_from_the_learned_potential": {"cubic_cell_side_angstrom": 13.928, "positions_angstrom": {"Ge": [[1.385, 3.12, 3.193], [8.076, 7.757, 13.229], [9.46, 4.871, 6.04], [11.167, 1.958, 8.054], [8.244, 5.112, 2.328], [1.695, 8.751, 0.909], [13.161, 13.335, 10.304], [5.003, 0.028, 0.098], [2.392, 4.336, 8.944], [10.406, 8.576, 1.784], [12.723, 5.689, 10.284], [9.282, 5.39, 8.493], [1.608, 6.763, 6.247], [2.202, 6.763, 2.375], [0.153, 9.288, 9.098], [1.398, 0.425, 13.681], [2.696, 13.141, 1.572], [11.875, 7.379, 6.974], [7.413, 11.652, 6.892], [2.259, 6.541, 11.716], [8.685, 12.443, 2.107], [1.427, 12.145, 6.894], [12.251, 0.324, 2.036], [11.317, 6.718, 12.44], [5.239, 6.074, 5.397], [1.104, 11.975, 3.154]], "Te": [[10.765, 4.267, 2.102], [8.222, 11.902, 13.49], [9.794, 12.599, 6.407], [4.249, 2.34, 9.49], [13.499, 5.326, 7.543], [11.617, 0.491, 12.127], [13.626, 1.108, 8.328], [13.66, 2.346, 1.068], [0.834, 4.284, 11.501], [7.288, 0.436, 12.6], [9.505, 0.094, 8.76], [9.721, 0.924, 2.291], [3.244, 4.478, 6.082], [3.24, 6.861, 9.338], [10.958, 2.777, 5.592], [13.671, 9.969, 2.134], [5.996, 8.386, 11.784], [4.318, 7.723, 3.564], [7.707, 7.764, 1.95], [0.683, 8.489, 12.408], [10.304, 7.771, 9.035], [6.649, 10.009, 5.045], [2.639, 0.643, 7.232], [2.774, 11.023, 4.895], [13.417, 9.381, 6.434], [6.107, 1.514, 2.291], [2.831, 4.498, 1.329], [4.449, 6.507, 13.215], [12.447, 12.503, 0.059], [6.418, 12.525, 3.421], [7.188, 4.296, 4.708], [10.262, 10.814, 3.38], [6.845, 3.738, 0.609], [10.367, 7.033, 4.886], [5.637, 13.622, 6.948], [4.331, 11.545, 12.545], [3.481, 1.931, 12.978], [12.094, 11.038, 9.727], [6.397, 7.73, 7.065], [1.588, 12.932, 11.322], [0.231, 6.16, 3.966], [10.741, 3.695, 10.022], [3.855, 10.334, 1.119], [3.261, 1.025, 3.458], [8.966, 5.414, 12.532], [12.384, 6.254, 0.954], [5.415, 12.898, 9.704], [13.269, 13.523, 4.322], [2.454, 10.682, 8.918], [10.297, 9.223, 12.926], [7.129, 10.736, 9.346], [6.516, 3.224, 10.877], [6.731, 5.42, 9.003]]}}, "structure_relaxed_by_dft": {"cubic_cell_side_angstrom": 13.928, "positions_angstrom": {"Ge": [[1.132, 3.536, 3.551], [7.854, 7.357, 13.151], [9.65, 5.055, 5.891], [11.278, 2.079, 7.976], [8.139, 4.697, 2.194], [1.634, 8.92, 0.891], [12.919, 13.31, 10.45], [5.055, 13.738, 13.836], [2.216, 4.379, 8.698], [10.501, 8.412, 1.544], [12.812, 5.994, 10.083], [9.328, 5.647, 8.323], [1.669, 7.162, 6.114], [2.278, 6.92, 2.321], [0.051, 9.51, 9.07], [1.334, 0.804, 13.474], [2.37, 13.09, 1.316], [12.053, 7.591, 6.782], [7.914, 11.246, 7.01], [2.155, 6.526, 11.673], [8.812, 12.303, 2.586], [1.479, 12.937, 6.7], [12.304, 0.201, 2.201], [10.871, 6.271, 12.205], [5.239, 6.255, 5.442], [1.151, 11.962, 3.253]], "Te": [[10.682, 3.895, 1.83], [8.242, 11.662, 0.097], [10.107, 12.481, 6.295], [3.49, 1.824, 9.558], [13.701, 5.522, 7.342], [11.474, 0.398, 12.353], [13.648, 1.215, 8.674], [13.562, 2.387, 1.321], [0.688, 4.361, 11.422], [7.661, 0.342, 13.363], [9.475, 0.487, 8.742], [9.764, 0.807, 2.766], [3.333, 4.572, 6.018], [3.249, 6.786, 9.346], [11.234, 2.995, 5.541], [13.582, 9.959, 2.281], [5.717, 8.496, 12.238], [4.399, 7.889, 3.547], [7.891, 7.423, 1.879], [0.594, 8.517, 12.409], [10.326, 8.037, 8.695], [7.12, 9.738, 5.001], [3.182, 1.124, 6.824], [2.821, 11.187, 5.11], [13.637, 9.553, 6.309], [5.748, 1.526, 2.974], [2.618, 4.501, 1.51], [4.197, 6.453, 13.375], [12.419, 12.351, 0.231], [6.398, 12.16, 3.777], [7.356, 4.338, 4.79], [10.537, 10.878, 3.927], [6.284, 3.394, 0.851], [10.398, 7.282, 4.774], [5.938, 12.938, 7.033], [4.709, 11.977, 11.764], [3.689, 1.993, 12.996], [11.893, 11.05, 9.789], [6.306, 7.837, 7.353], [1.438, 12.742, 11.268], [0.284, 6.36, 3.909], [10.857, 4.0, 9.772], [3.542, 10.722, 0.711], [3.084, 1.003, 3.313], [8.44, 4.923, 12.535], [11.967, 6.147, 0.779], [6.579, 12.985, 9.837], [13.474, 13.6, 4.556], [2.088, 11.323, 8.916], [9.992, 8.82, 12.641], [7.6, 10.087, 9.34], [6.231, 2.008, 9.536], [6.844, 5.727, 9.125]]}}, "run_times": ["a learned potential's quench at 0.5 K/ps in LAMMPS, 4 melts to a run, 4 runs (400 atoms): 6,511 to 6,773 s each on 4 vCPUs (AMD EPYC, Intel Xeon).", "a learned potential's quench of 6 small cells in LAMMPS (79 atoms): 164 s on 4 vCPUs (AMD EPYC).", "r²SCAN-D3 relaxation, 6 runs (79 to 81 atoms): 181 to 381 s each on 16 vCPUs (AMD EPYC, Intel Xeon).", "r²SCAN-D3 single point, 6 runs (79 to 81 atoms): 9 to 18 s each on 16 vCPUs (AMD EPYC, Intel Xeon).", "HSE06 single point, 6 runs (79 to 81 atoms): 30 to 88 s each on 16 vCPUs (AMD EPYC, Intel Xeon)."]}